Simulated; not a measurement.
{"material": "Fm-3m LaS(100) on P6₃/m Si₃N₄(10-10)", "family": "metals on semiconductors and insulators", "design": {"substrate": "Si3N4", "film": "LaS", "fit": 1}, "method": "One abrupt interface between two stoichiometric slabs in vacuum, at 0 K, with the film strained to the substrate. Indices are on the axes of each space group's standard setting. Each crystal was relaxed beforehand in r²SCAN+rVV10 in VASP. The learned potential PET-MAD ranked its faces and endings, and with D3 chose the arrangement, and but for magnetic metals and some other magnets set the film's thinning and inner displacements and each slab's far face, which DFT holds as they are. r²SCAN+rVV10 in our DFT code (PAW, 480 eV, dipole correction) relaxed up to 6 Å on each side of the interface, and the same atoms of each slab alone, for up to three pairs of endings. The values are those of the pair with the highest work of separation less the cost of its two cuts, which is the potential's less what the bare slabs gain in DFT. Band edges are those of the unstrained bulk crystals in HSE06, plus any spin–orbit shift from r²SCAN in VASP, lined up by the atoms' potentials in each slab's middle, and followed to the interface along any field there.", "check_against_measurements": {"summary": "The barriers were compared with published measurements on 249 pairs, whatever face was measured and with a pair's two barriers related by its measured gap, and were 0.45 eV off for electrons and 0.53 for holes (root mean square), with the largest misses on wide gaps. Their differences between two substrates under one metal beat predicting none, though for electrons only narrowly without the gaps of over 5 eV, but those between two metals on one substrate didn't: they were 0.44 eV off against 0.38, though 70% of those measured at 0.2 eV or more had the right sign. The works were compared with those of 62 pairs, mostly from liquid drops on ceramics or glass and then raised by 28% (the median by which the solid metals' calculated surface energies exceed their liquids' measured surface tensions), and were 0.76 J/m² too high on average, most of all on nitrides, SiC and diamond, and their differences were worse than predicting none (1.04 against 0.54 J/m²). The dipole is unchecked. Where two metals' barriers were calculated to differ by 0.65 eV or more, the measured difference was typically a third of that, so a ranking of metals is the calculation's, and may not hold in real contacts. The 25 electron barriers that were calculated at 0.6 eV or less, with 1.5 eV or more for holes, were 0.5 eV too low on average. About a fifth of the library was added after this comparison: most of its magnets, ordered alloys and semimetals, every crystal of over 24 atoms, and those with Pr, Nd or a noble gas. Eleven electron barriers with those metals, seven of them Cr's, were then 0.77 eV off, or 0.43 without Cr on BN, which was 2.2 eV too low. Three more were stopped unfinished.", "properties": {"electron barrier": {"bar": "missed, with an error in a change of substrate of 0.63 eV, against a bar of 0.40 and 1.31 for predicting no change", "least_change_taken_as_resolved": "0.65 eV"}, "hole barrier": {"bar": "missed, with an error in a change of substrate of 0.80 eV, against a bar of 0.40 and 1.71 for predicting no change", "least_change_taken_as_resolved": "0.8 eV"}}, "failed": {"a barrier's change between two metals on one substrate": "an error of 0.44 eV, against a bar of 0.40 and 0.38 for predicting no change", "work of separation": "an error in a change of 1.04 J/m², against a bar of 0.45 and 0.54 for predicting no change"}}, "warnings": ["Nothing tests how far the two crystals would react in time, or whether this interface could be grown. Other faces, endings or oxygen contents can give very different values."], "caution": "Some of these results are doubtful; see the notes after them.", "substrate": {"formula": "Si3N4", "space_group": "P6_3/m", "lattice_lengths_A": [7.597, 7.597, 2.903], "face": "(10-10)", "cells_in_the_ending": 1, "outer_planes_before_relaxing": "Si, N₃ at 0.6 Å, Si at 1.1 Å, Si at 1.5 Å", "on_the_relaxed_bare_face": "each element's outermost atom lies at a depth of 0.0 Å for N and 0.1 Å for Si", "hse06_gap_eV": 5.79, "r2scan_rvv10_gap_without_spin_orbit_coupling_eV": 4.97, "spin_orbit_coupling_included": false, "bare_ionisation_energy_eV": 7.53, "bare_electron_affinity_eV": 1.74}, "film": {"formula": "LaS", "space_group": "Fm-3m", "lattice_lengths_A": [5.866, 5.866, 5.866], "face": "(100)", "cells_in_the_ending": 1, "outer_planes_before_relaxing": "LaS, LaS at 2.9 Å", "on_the_relaxed_bare_face": "each element's outermost atom lies at a depth of 0.0 Å for S and 0.3 Å for La", "note": "The lattice lengths are the unstrained crystal's, and the bare levels the strained film's.", "bare_work_function_eV": 1.97}, "fit": "5 cells of LaS(100) on 4 of Si₃N₄(10-10), with [001] along [0001], in 88.2 Å² and 208 atoms; the film is strained by +3.6% and −1.0% in the plane and −0.3% along its normal", "values": {"electron_barrier_eV": 3.17, "hole_barrier_eV": 2.62, "work_of_separation_J_per_m2": 2.07, "shortest_distance_across_A": 2.29, "interface_dipole_eV": -2.93}, "standard_errors": {}, "definitions": {"electron_barrier_eV": "The substrate's conduction edge less the Fermi level.", "hole_barrier_eV": "The Fermi level less the substrate's valence edge.", "work_of_separation_J_per_m2": "The energy to part the interface into two relaxed slabs, with the film still strained.", "shortest_distance_across_A": "The shortest distance between an atom of the substrate and one of the film.", "interface_dipole_eV": "How far joining raises the film's levels against the substrate's, from where a common vacuum level puts them."}, "search": ["the learned potential PET-MAD, with D3's dispersion, relaxed 32 placings, and has a work of separation of 2.11 J/m² for this one", "Si₃N₄ ends, before relaxing and in one cell of its face, in Si, N₃ at 0.6 Å, Si at 1.1 Å, Si at 1.5 Å", "LaS ends, before relaxing and in one cell of its face, in LaS, LaS at 2.9 Å"], "other_endings": [], "bonding": "shortest distance across 2.29 Å (S–Si, the film's atom first); contacts within 1.17 times their covalent radii and 0.7 Å of both atoms' shortest: S–Si 2.3 per nm² at 2.29 Å, La–N 10.2 per nm² at 2.35–2.91 Å, La–Si 4.5 per nm² at 2.83–3.30 Å", "structure": {"cell_A": [[-5.805, 0.0, 0.0], [-2.903, -15.194, 0.0], [0.0, 0.0, 43.2]], "symbols": "Si N N N Si Si N N Si Si N N N Si Si N N N Si Si N N Si Si N N N Si Si N N N Si Si N N Si Si N N N Si Si N N N Si Si N N Si Si N N N Si Si N N N Si Si N N Si Si N N N Si Si N N N Si Si N N Si Si N N N Si Si N N N Si Si N N Si Si N N N Si Si N N N Si Si N N Si Si N N N Si Si N N N Si Si N N Si Si N N N Si Si N N N Si Si N N Si Si N N N Si Si N N N Si Si N N Si Si N N N Si Si N N N Si Si N N Si Si N N N Si La S La S La S La S La S La S La S La S La S La S La S La S La S La S La S La S La S La S La S La S", "substrate_atoms": 168, "positions_from_the_learned_potential_A": [[-5.08, -0.23, 7.05], [-3.63, -3.8, 6.87], [-3.63, -1.03, 6.99], [-5.08, -6.21, 7.17], [-3.63, -5.27, 7.58], [-3.63, -2.59, 7.94], [-5.08, -2.32, 8.9], [-3.63, -5.25, 9.33], [-5.08, -5.19, 10.28], [-5.08, -2.2, 10.64], [-3.63, -1.36, 11.08], [-5.08, -6.58, 11.29], [-5.08, -3.79, 11.3], [-3.63, -7.38, 11.79], [-5.08, -4.01, 13.02], [-3.63, -0.0, 13.5], [-3.63, -4.82, 13.52], [-5.08, -2.43, 13.72], [-3.63, -1.59, 14.17], [-3.63, -6.22, 14.54], [-5.08, -6.19, 15.49], [-3.63, -1.41, 15.9], [-5.08, -1.38, 16.84], [-5.08, -6.0, 17.22], [-3.63, -5.17, 17.67], [-5.08, -2.78, 17.87], [-5.08, -7.6, 17.89], [-3.63, -3.58, 18.37], [-5.08, -0.22, 19.6], [-3.63, -3.8, 20.1], [-3.63, -1.02, 20.13], [-5.08, -6.24, 20.36], [-3.63, -5.39, 20.79], [-3.63, -2.42, 21.14], [-5.1, -2.4, 22.09], [-3.63, -5.18, 22.54], [-5.08, -5.13, 23.5], [-5.06, -2.31, 23.81], [-3.63, -1.43, 24.15], [-5.03, -6.58, 24.54], [-5.08, -3.82, 24.62], [-3.63, -7.53, 24.84], [-2.18, -0.23, 7.05], [-6.53, -3.8, 6.87], [-0.73, -1.03, 6.99], [-2.18, -6.21, 7.17], [-6.53, -5.27, 7.58], [-0.73, -2.59, 7.94], [-2.18, -2.32, 8.9], [-6.53, -5.25, 9.33], [-2.18, -5.19, 10.28], [-2.18, -2.2, 10.64], [-0.73, -1.36, 11.08], [-2.18, -6.58, 11.29], [-2.18, -3.79, 11.3], [-6.53, -7.38, 11.79], [-2.18, -4.01, 13.02], [-0.73, -0.0, 13.5], [-6.53, -4.82, 13.52], [-2.18, -2.43, 13.72], [-0.73, -1.59, 14.17], [-6.53, -6.22, 14.54], [-2.18, -6.19, 15.49], [-0.73, -1.41, 15.9], [-2.18, -1.38, 16.84], [-2.18, -6.0, 17.22], [-6.53, -5.17, 17.67], [-2.18, -2.78, 17.87], [-2.18, -7.6, 17.89], [-0.73, -3.58, 18.37], [-2.18, -0.22, 19.6], [-6.53, -3.82, 20.09], [-0.73, -1.02, 20.12], [-2.18, -6.24, 20.36], [-6.53, -5.4, 20.79], [-0.73, -2.43, 21.11], [-2.16, -2.4, 22.09], [-6.53, -5.22, 22.55], [-2.17, -5.13, 23.5], [-2.2, -2.31, 23.81], [-0.73, -1.46, 24.42], [-2.23, -6.58, 24.53], [-2.18, -3.82, 24.63], [-6.53, -7.42, 25.03], [-5.08, -7.83, 7.05], [-3.63, -11.4, 6.87], [-3.63, -8.63, 6.99], [-5.08, -13.8, 7.17], [-3.63, -12.86, 7.58], [-3.63, -10.19, 7.94], [-5.08, -9.92, 8.9], [-3.63, -12.85, 9.33], [-5.08, -12.78, 10.28], [-5.08, -9.79, 10.64], [-3.63, -8.96, 11.08], [-5.08, -14.18, 11.29], [-5.08, -11.39, 11.3], [-3.63, -14.98, 11.79], [-5.08, -11.61, 13.02], [-3.63, -7.6, 13.5], [-3.63, -12.42, 13.52], [-5.08, -10.03, 13.72], [-3.63, -9.19, 14.17], [-3.63, -13.82, 14.54], [-5.08, -13.79, 15.49], [-3.63, -9.0, 15.9], [-5.08, -8.97, 16.84], [-5.08, -13.6, 17.22], [-3.63, -12.77, 17.67], [-5.08, -10.37, 17.87], [-5.08, -15.19, 17.89], [-3.63, -11.18, 18.37], [-5.08, -7.81, 19.6], [-3.63, -11.4, 20.07], [-3.63, -8.62, 20.09], [-5.08, -13.83, 20.29], [-3.63, -12.99, 20.72], [-3.63, -10.01, 21.09], [-5.08, -9.95, 22.03], [-3.63, -12.79, 22.44], [-5.08, -12.73, 23.38], [-5.12, -9.9, 23.73], [-3.63, -9.1, 24.24], [-5.08, -14.21, 24.33], [-5.06, -11.42, 24.45], [-3.63, -14.95, 24.81], [-2.18, -7.83, 7.05], [-6.53, -11.4, 6.87], [-6.53, -8.63, 6.99], [-7.98, -13.8, 7.17], [-6.53, -12.86, 7.58], [-6.53, -10.19, 7.94], [-2.18, -9.92, 8.9], [-6.53, -12.85, 9.33], [-7.98, -12.78, 10.28], [-2.18, -9.79, 10.64], [-6.53, -8.96, 11.08], [-7.98, -14.18, 11.29], [-2.18, -11.39, 11.3], [-6.53, -14.98, 11.79], [-7.98, -11.61, 13.02], [-6.53, -7.6, 13.5], [-6.53, -12.42, 13.52], [-2.18, -10.03, 13.72], [-6.53, -9.19, 14.17], [-6.53, -13.82, 14.54], [-7.98, -13.79, 15.49], [-6.53, -9.0, 15.9], [-2.18, -8.97, 16.84], [-7.98, -13.6, 17.22], [-6.53, -12.77, 17.67], [-2.18, -10.37, 17.87], [-7.98, -15.19, 17.89], [-6.53, -11.18, 18.37], [-2.18, -7.81, 19.6], [-6.53, -11.4, 20.07], [-6.53, -8.61, 20.08], [-7.98, -13.83, 20.29], [-6.53, -12.99, 20.72], [-6.53, -10.01, 21.08], [-2.17, -9.95, 22.03], [-6.53, -12.79, 22.44], [-7.98, -12.73, 23.38], [-2.14, -9.9, 23.73], [-6.53, -8.99, 24.22], [-7.98, -14.21, 24.33], [-2.19, -11.42, 24.45], [-6.53, -15.06, 24.85], [-3.63, -8.4, 36.08], [-6.53, -8.4, 36.33], [-6.52, -8.4, 33.3], [-3.62, -8.4, 33.29], [-3.62, -8.37, 30.43], [-6.53, -8.35, 30.41], [-6.53, -8.64, 27.59], [-3.63, -8.07, 27.08], [-6.53, -11.44, 36.08], [-3.62, -11.44, 36.33], [-3.62, -11.44, 33.3], [-6.53, -11.44, 33.29], [-6.53, -11.44, 30.44], [-3.62, -11.43, 30.28], [-3.63, -11.35, 26.26], [-6.53, -11.48, 27.51], [-3.63, -2.32, 36.08], [-0.72, -2.32, 36.33], [-0.72, -2.32, 33.3], [-3.62, -2.32, 33.29], [-3.63, -2.35, 30.39], [-0.72, -2.32, 30.21], [-0.72, -2.64, 26.77], [-3.62, -2.26, 27.52], [-3.63, -14.48, 36.08], [-6.53, -14.48, 36.33], [-6.52, -14.47, 33.3], [-3.62, -14.48, 33.29], [-3.62, -14.48, 30.43], [-6.52, -14.52, 30.43], [-6.53, -14.32, 27.61], [-3.63, -14.67, 27.08], [-6.53, -5.36, 36.08], [-3.62, -5.36, 36.33], [-3.62, -5.36, 33.3], [-6.53, -5.36, 33.29], [-6.53, -5.33, 30.37], [-3.63, -5.35, 30.28], [-3.63, -4.89, 26.42], [-6.53, -5.32, 27.52]], "relaxed_positions_A": [[-5.08, -0.23, 7.05], [-3.63, -3.8, 6.87], [-3.63, -1.03, 6.99], [-5.08, -6.21, 7.17], [-3.63, -5.27, 7.58], [-3.63, -2.59, 7.94], [-5.08, -2.32, 8.9], [-3.63, -5.25, 9.33], [-5.08, -5.19, 10.28], [-5.08, -2.2, 10.64], [-3.63, -1.36, 11.08], [-5.08, -6.58, 11.29], [-5.08, -3.79, 11.3], [-3.63, -7.38, 11.79], [-5.08, -4.01, 13.02], [-3.63, 0.0, 13.5], [-3.63, -4.82, 13.52], [-5.08, -2.43, 13.72], [-3.63, -1.59, 14.17], [-3.63, -6.22, 14.54], [-5.08, -6.19, 15.49], [-3.63, -1.41, 15.9], [-5.08, -1.38, 16.84], [-5.08, -6.0, 17.22], [-3.63, -5.17, 17.67], [-5.08, -2.78, 17.87], [-5.08, -7.6, 17.89], [-3.63, -3.58, 18.37], [-5.08, -0.22, 19.6], [-3.63, -3.8, 20.1], [-3.63, -1.02, 20.12], [-5.08, -6.24, 20.34], [-3.63, -5.39, 20.8], [-3.63, -2.42, 21.15], [-5.1, -2.41, 22.1], [-3.63, -5.19, 22.53], [-5.08, -5.15, 23.51], [-5.05, -2.33, 23.84], [-3.63, -1.46, 24.2], [-5.03, -6.6, 24.54], [-5.08, -3.85, 24.63], [-3.63, -7.55, 24.85], [-2.18, -0.23, 7.05], [-6.53, -3.8, 6.87], [-0.73, -1.03, 6.99], [-2.18, -6.21, 7.17], [-6.53, -5.27, 7.58], [-0.73, -2.59, 7.94], [-2.18, -2.32, 8.9], [-6.53, -5.25, 9.33], [-2.18, -5.19, 10.28], [-2.18, -2.2, 10.64], [-0.73, -1.36, 11.08], [-2.18, -6.58, 11.29], [-2.18, -3.79, 11.3], [-6.53, -7.38, 11.79], [-2.18, -4.01, 13.02], [-0.73, 0.0, 13.5], [-6.53, -4.82, 13.52], [-2.18, -2.43, 13.72], [-0.73, -1.59, 14.17], [-6.53, -6.22, 14.54], [-2.18, -6.19, 15.49], [-0.73, -1.41, 15.9], [-2.18, -1.38, 16.84], [-2.18, -6.0, 17.22], [-6.53, -5.17, 17.67], [-2.18, -2.78, 17.87], [-2.18, -7.6, 17.89], [-0.73, -3.58, 18.37], [-2.18, -0.22, 19.6], [-6.53, -3.81, 20.09], [-0.73, -1.03, 20.11], [-2.18, -6.24, 20.34], [-6.53, -5.4, 20.8], [-0.73, -2.43, 21.13], [-2.16, -2.41, 22.1], [-6.53, -5.24, 22.54], [-2.17, -5.15, 23.51], [-2.21, -2.33, 23.84], [-0.73, -1.48, 24.43], [-2.23, -6.6, 24.54], [-2.18, -3.85, 24.63], [-6.53, -7.44, 25.07], [-5.08, -7.83, 7.05], [-3.63, -11.4, 6.87], [-3.63, -8.63, 6.99], [-5.08, -13.8, 7.17], [-3.63, -12.86, 7.58], [-3.63, -10.19, 7.94], [-5.08, -9.92, 8.9], [-3.63, -12.85, 9.33], [-5.08, -12.78, 10.28], [-5.08, -9.79, 10.64], [-3.63, -8.96, 11.08], [-5.08, -14.18, 11.29], [-5.08, -11.39, 11.3], [-3.63, -14.98, 11.79], [-5.08, -11.61, 13.02], [-3.63, -7.6, 13.5], [-3.63, -12.42, 13.52], [-5.08, -10.03, 13.72], [-3.63, -9.19, 14.17], [-3.63, -13.82, 14.54], [-5.08, -13.79, 15.49], [-3.63, -9.0, 15.9], [-5.08, -8.97, 16.84], [-5.08, -13.6, 17.22], [-3.63, -12.77, 17.67], [-5.08, -10.37, 17.87], [-5.08, -15.19, 17.89], [-3.63, -11.18, 18.37], [-5.08, -7.81, 19.6], [-3.63, -11.39, 20.07], [-3.63, -8.62, 20.08], [-5.08, -13.82, 20.28], [-3.63, -12.99, 20.73], [-3.63, -10.02, 21.1], [-5.08, -9.97, 22.04], [-3.63, -12.78, 22.42], [-5.08, -12.75, 23.38], [-5.12, -9.92, 23.76], [-3.63, -9.12, 24.26], [-5.07, -14.25, 24.25], [-5.06, -11.45, 24.46], [-3.63, -14.96, 24.76], [-2.18, -7.83, 7.05], [-6.53, -11.4, 6.87], [-6.53, -8.63, 6.99], [-7.98, -13.8, 7.17], [-6.53, -12.86, 7.58], [-6.53, -10.19, 7.94], [-2.18, -9.92, 8.9], [-6.53, -12.85, 9.33], [-7.98, -12.78, 10.28], [-2.18, -9.79, 10.64], [-6.53, -8.96, 11.08], [-7.98, -14.18, 11.29], [-2.18, -11.39, 11.3], [-6.53, -14.98, 11.79], [-7.98, -11.61, 13.02], [-6.53, -7.6, 13.5], [-6.53, -12.42, 13.52], [-2.18, -10.03, 13.72], [-6.53, -9.19, 14.17], [-6.53, -13.82, 14.54], [-7.98, -13.79, 15.49], [-6.53, -9.0, 15.9], [-2.18, -8.97, 16.84], [-7.98, -13.6, 17.22], [-6.53, -12.77, 17.67], [-2.18, -10.37, 17.87], [-7.98, -15.19, 17.89], [-6.53, -11.18, 18.37], [-2.18, -7.81, 19.6], [-6.53, -11.39, 20.07], [-6.53, -8.62, 20.08], [-7.98, -13.82, 20.28], [-6.53, -12.99, 20.73], [-6.53, -10.01, 21.09], [-2.17, -9.97, 22.04], [-6.53, -12.78, 22.43], [-7.98, -12.75, 23.38], [-2.14, -9.92, 23.76], [-6.53, -9.01, 24.24], [-7.99, -14.25, 24.25], [-2.2, -11.45, 24.46], [-6.53, -15.06, 24.88], [-3.63, -8.39, 36.09], [-6.53, -8.39, 36.34], [-6.53, -8.38, 33.31], [-3.63, -8.39, 33.3], [-3.63, -8.36, 30.45], [-6.53, -8.35, 30.46], [-6.53, -8.58, 27.66], [-3.63, -8.07, 27.08], [-6.53, -11.43, 36.09], [-3.63, -11.43, 36.34], [-3.63, -11.42, 33.31], [-6.53, -11.43, 33.3], [-6.53, -11.43, 30.45], [-3.63, -11.43, 30.29], [-3.63, -11.38, 26.32], [-6.53, -11.47, 27.57], [-3.63, -2.31, 36.09], [-0.73, -2.31, 36.34], [-0.72, -2.31, 33.31], [-3.63, -2.31, 33.3], [-3.63, -2.34, 30.42], [-0.73, -2.3, 30.21], [-0.73, -2.67, 26.77], [-3.63, -2.29, 27.55], [-3.63, -14.47, 36.09], [-6.53, -14.47, 36.34], [-6.53, -14.46, 33.31], [-3.63, -14.46, 33.3], [-3.63, -14.47, 30.47], [-6.53, -14.5, 30.47], [-6.54, -14.35, 27.67], [-3.63, -14.68, 27.04], [-6.53, -5.35, 36.09], [-3.63, -5.35, 36.34], [-3.63, -5.34, 33.31], [-6.53, -5.35, 33.3], [-6.53, -5.32, 30.39], [-3.63, -5.35, 30.28], [-3.63, -4.94, 26.47], [-6.53, -5.37, 27.54]], "largest_force_eV_per_A": 0.017}, "notes_on_the_results": {"known_limit": "Against measurements of liquid metals on crystals with a gap, this method's works of separation did worse than predicting no change. They are those of ideal, clean faces, and can be many times the measured ones, above all on diamond, SiC and nitrides. ", "warnings": ["Alone, the slab of Si₃N₄ has states deep in its gap, as a face that isn't fully reconstructed does. Its bare levels, the dipole and the work may therefore be far from a real surface's, and so may the line-up where the crystals hardly bond."]}, "run_times": ["structure search with the learned potential PET-MAD and D3 (208 atoms): 562 s on 16 vCPUs (Intel Xeon).", "r²SCAN+rVV10 potentials and edges of a bulk crystal in our DFT code (14 atoms): 7 s on 16 vCPUs (AMD EPYC).", "HSE06 band edges of a bulk crystal in our DFT code (14 atoms): 12 s on 16 vCPUs (AMD EPYC).", "r²SCAN+rVV10 relaxation of a slab in our DFT code, 3 runs (40 to 208 atoms): 42 to 835 s each on 16 vCPUs (AMD EPYC).", "r²SCAN+rVV10 single point of a slab in our DFT code, 3 runs (40 to 208 atoms): 25 to 269 s each on 16 vCPUs (AMD EPYC)."]}